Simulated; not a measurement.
{"series": "Adsorption of In(acac)3 on bare oxides", "what_changes": "the oxide", "about": "These values are gathered from the members' own records, and the series may have further members that aren't given here. A pair of members is compared in the methods that have both. The methods disagree on it if two put it in opposite orders, each by more than any stated margin, and it's otherwise too close to tell if one is within that margin. Signs are counted likewise. A percentage is null where the mean size is within the margin. Agreement between methods doesn't show that they're right.", "quantities": [{"quantity": "adsorption energy, in eV", "methods_and_checks": ["Plane-wave PAW DFT, with one adsorbate in a periodic slab's cell. A learned potential proposed the poses, r²SCAN+rVV10 relaxed the best, and the other functionals took its lowest structure, which they relaxed again on metals and left as it was elsewhere, so another form may be lower in them. Each value is for the lowest structure found in which the adsorbate stays whole, counted from the clean slab and the free adsorbate, and is negative for binding. A member that reacted in every start, or in effect in its lowest structure, is missing. Reactions weren't searched for and no barrier was calculated, so a member with no remark on a lower product may be only metastable too. Members can also differ in their cell, as each one's coverage shows, and unlike surfaces in their slab's thickness and in how fully they're ended."], "members": [{"member": "bare wurtzite ZnO(10-10)", "note": "0.5 per nm²; In bonded to the surface's O at 2.14 Å, with 1 In–O bond much stretched; its class is unchecked against measurements; its own record has a doubt", "r²SCAN+rVV10": -4.12, "rev-vdW-DF2": -3.39, "RPBE-D3": -3.7, "HSE06-D3": -4.06, "ωB97M-V": -4.26}, {"member": "bare β-Ga₂O₃(010)", "note": "0.5 per nm²; O bonded to the surface's Ga at 1.90 Å, with 2 In–O bonds much stretched; counted from a metastable form of the clean slab; its class is unchecked against measurements; its own record has a doubt", "r²SCAN+rVV10": -5.68, "rev-vdW-DF2": -4.64, "RPBE-D3": -3.84, "HSE06-D3": -5.68, "ωB97M-V": -5.98}, {"member": "bare bixbyite In₂O₃(111)", "note": "0.6 per nm²; In bonded to the surface's O at 2.12 Å, with 1 In–O bond much stretched; its class is unchecked against measurements; its own record has a doubt", "r²SCAN+rVV10": -3.31, "rev-vdW-DF2": -2.54, "RPBE-D3": -2.3, "HSE06-D3": -3.33, "ωB97M-V": -3.51}], "agreement": {"margin": 0.05, "all methods": {"on_each_member's_sign": {"agree": 3, "disagree": 0}, "on_each_pair's_order": {"agree": 3, "disagree": 0}}, "rev-vdW-DF2 against r²SCAN+rVV10": {"on_each_member's_sign": {"agree": 3, "disagree": 0}, "on_each_pair's_order": {"agree": 3, "disagree": 0}, "mean_difference": 0.847, "mean_absolute_difference_as_percent_of_the_mean_size": 19.4, "mean_absolute_difference_in_changes_between_members_as_percent_of_their_mean_size": 13.1}, "RPBE-D3 against r²SCAN+rVV10": {"on_each_member's_sign": {"agree": 3, "disagree": 0}, "on_each_pair's_order": {"agree": 3, "disagree": 0}, "mean_difference": 1.09, "mean_absolute_difference_as_percent_of_the_mean_size": 24.9, "mean_absolute_difference_in_changes_between_members_as_percent_of_their_mean_size": 59.9}, "HSE06-D3 against r²SCAN+rVV10": {"on_each_member's_sign": {"agree": 3, "disagree": 0}, "on_each_pair's_order": {"agree": 3, "disagree": 0}, "mean_difference": 0.0133, "mean_absolute_difference_as_percent_of_the_mean_size": 0.6, "mean_absolute_difference_in_changes_between_members_as_percent_of_their_mean_size": 3.4}, "ωB97M-V against r²SCAN+rVV10": {"on_each_member's_sign": {"agree": 3, "disagree": 0}, "on_each_pair's_order": {"agree": 3, "disagree": 0}, "mean_difference": -0.213, "mean_absolute_difference_as_percent_of_the_mean_size": 4.9, "mean_absolute_difference_in_changes_between_members_as_percent_of_their_mean_size": 6.8}}}]}